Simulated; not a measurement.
{"property": "how strain changes a point defect's energies", "host": "rutile SnO2", "formula": "SnO2", "defect": "a vacancy of O", "symbol": "v_O", "method": "Plane-wave PAW DFT, in a supercell of 120 sites with one k-point away from Γ, Gaussian smearing of 0.01 eV and no symmetry, at 0 K and without vibrations, dispersion or spin–orbit coupling. Each charge starts from its own lowest site, structure and spin, which a search of many sites, rebonded shapes and random moves had found in r²SCAN and HSE06, without strain and with an older build. HSE06 relaxed the atoms to 0.005 eV/Å without strain, and to 0.01 at each strain of the series. DD-r²SCAN and r²SCAN each moved the atoms again, without strain. Each method has its own lattice and elastic constants, and its cutoff's middle is 510 eV in HSE06, 570 eV in DD-r²SCAN and 570 eV in r²SCAN. DD-r²SCAN is a dielectric-dependent global hybrid on r²SCAN, whose 24.3% of exact exchange is the inverse of r²SCAN's optical permittivity. G₀W₀ gives only the slope of the host's gap, on r²SCAN's orbitals and lattice and among 4×4×4 k-points, and warned that its gap or screening isn't converged. Each relaxed cell was searched for lower electronic states, with an open shell's net spin held. A strained one starts from the unstrained structure and magnetic order, so another form may come lower under strain. Dipoles come from the stress less the perfect supercell's, averaged over the defect's own symmetry. Charged formation energies have Kumagai and Oba's correction, with r²SCAN's static permittivity and its slope in the strain. Their dipoles take the band edge's own slope, in place of the program's estimated offset.", "known_error": "Against measurements, and as a share of their mean size, HSE06 missed the volumes of 12 dopants in Si, Ge, GaAs and diamond by 20% on average, the pressure shifts of 16 levels in Si, Ge, GaAs and InP by 19%, and the traceless dipoles of 6 defects in Si and diamond by 26%, with every clear sign right. Most of those levels' shifts are largely the band's own. No other host was checked, and so no oxide or nitride.", "definitions": "Strain and stress are positive in tension. The conventional cell's a lies along x and its b in the plane of x and y, and tensors are listed as xx, yy, zz, yz, xz and xy. The elastic dipole is minus the formation energy's slope in the strain, with the atoms' chemical potentials fixed. The relaxation volume is that energy's slope in the pressure, where 1 Å³ is 6.24 meV/GPa. It's the crystal's change of volume at a fixed number of sites. An atom's listed neighbours are only its nearest, and may leave out bonds that are over about a tenth longer. So these volumes and the series leave out the new site that a vacancy's atom may take elsewhere, which its formation volume and enthalpy would include. A charged defect's values depend on where its electrons go, and have the Fermi level tied to the valence band's top unless they name the conduction band. Where a strain splits either edge, dipoles and slopes take its mean, while the series takes the highest valence state and the lowest conduction one. Under biaxial strain the crystal is a film on the named plane with a free face, and under uniaxial stress a bar along the named direction with free sides, both by linear elasticity. The values hold only for the printed form and its copies under the host's symmetry. Any form on an unlike site or along an unlike bond wasn't strained, though it can lie close in energy and have slopes of the other sign.", "notes": ["All the methods share a supercell and k-point that needn't have the host's symmetry. Where an unpaired electron has nearly equal orbitals to choose from, that can pick one or turn the dipole."], "host_crystal": {"space_group": "P4_2/mnm", "a_b_c_Å": {"HSE06": [4.755, 4.755, 3.188], "DD-r²SCAN": [4.721, 4.721, 3.172], "r²SCAN": [4.76, 4.76, 3.201]}, "volume_per_atom_Å3": {"HSE06": 12.01, "DD-r²SCAN": 11.78, "r²SCAN": 12.08}, "bulk_modulus_GPa": {"HSE06": 206, "DD-r²SCAN": 227, "r²SCAN": 203}, "elastic_constants_in_HSE06_GPa": {"C11": 259, "C12": 173, "C13": 155, "C33": 454, "C44": 101, "C66": 206}, "band_gap_eV": {"HSE06": 2.94, "DD-r²SCAN": 4.32, "r²SCAN": 1.78}, "gap_under_pressure_meV_per_GPa": {"HSE06": 55.0, "DD-r²SCAN": 53.7, "r²SCAN": 53.5, "G₀W₀": 69.0}, "dipole_to_add_per_unit_charge_for_the_conduction_band_in_HSE06_eV": [10.5, 10.5, 15.2, 0.0, 0.0, 0.0]}, "states": [{"charge": 2, "net_spin_μB": 0, "structure_in_HSE06": {"point_group_within_0.1_Å": "mm2", "in_words": "A site of O, which in the perfect crystal has 3 neighbours at a mean 2.06 Å, is empty, with 3 Sn at 2.30 to 2.33 Å from its middle.", "nearest_atoms_Å": ["Sn 1.06 -1.06 1.75", "Sn 1.06 -1.06 -1.75", "Sn -1.65 1.64 0.00"]}, "elastic_dipole_eV": {"HSE06": [0.9, 0.9, 6.5, 0.0, 0.0, -9.3], "DD-r²SCAN": [0.5, 0.5, 6.7, 0.0, 0.0, -9.3], "r²SCAN": [0.4, 0.4, 6.4, 0.0, 0.0, -8.4]}, "relaxation_volume_Å3": {"HSE06": 1.4, "DD-r²SCAN": 1.1, "r²SCAN": 1.2}, "relaxation_volume_with_the_Fermi_level_at_the_conduction_band_Å3": {"HSE06": 19.0, "DD-r²SCAN": 18.4, "r²SCAN": 18.3}, "slopes_of_the_formation_energy": {"meV_per_%_of_biaxial_strain": {"(0 0 1)": {"HSE06": 27, "DD-r²SCAN": 37, "r²SCAN": 36}}, "meV_per_%_of_strain_under_uniaxial_stress": {"[1 0 0]": {"HSE06": 6, "DD-r²SCAN": 7, "r²SCAN": 7}}}}, {"charge": 1, "net_spin_μB": 1, "structure_in_HSE06": {"point_group_within_0.04_Å": "mm2", "in_words": "A site of O, which in the perfect crystal has 3 neighbours at a mean 2.06 Å, is empty, with 3 Sn at 2.15 to 2.22 Å from its middle. The largest moments, in μB, are 0.18 on Sn, 0.18 on Sn and 0.11 on Sn.", "nearest_atoms_Å": ["Sn 0.98 0.98 -1.65", "Sn 0.98 0.98 1.65", "Sn -1.57 -1.57 0.00"]}, "elastic_dipole_eV": {"HSE06": [2.0, 2.0, 3.7, 0.0, 0.0, 3.0], "DD-r²SCAN": [0.9, 0.9, 2.2, 0.0, 0.0, 2.4], "r²SCAN": [1.8, 1.8, 4.4, 0.0, 0.0, 2.5]}, "relaxation_volume_Å3": {"HSE06": 1.8, "DD-r²SCAN": 0.8, "r²SCAN": 1.8}, "relaxation_volume_with_the_Fermi_level_at_the_conduction_band_Å3": {"HSE06": 10.6, "DD-r²SCAN": 9.4, "r²SCAN": 10.4}, "slopes_of_the_formation_energy": {"meV_per_%_of_biaxial_strain": {"(0 0 1)": {"HSE06": -15, "DD-r²SCAN": -3, "r²SCAN": -6}}, "meV_per_%_of_strain_under_uniaxial_stress": {"[1 0 0]": {"HSE06": -3, "DD-r²SCAN": -1, "r²SCAN": -1}}}}, {"charge": 0, "net_spin_μB": 0, "structure_in_HSE06": {"point_group_within_0.1_Å": "mm2", "in_words": "A site of O, which in the perfect crystal has 3 neighbours at a mean 2.06 Å, is empty, with 3 Sn at 1.99 to 2.06 Å from its middle.", "nearest_atoms_Å": ["Sn -0.89 0.89 1.55", "Sn -0.89 0.88 -1.55", "Sn 1.45 -1.45 0.00"]}, "elastic_dipole_eV": {"HSE06": [1.5, 1.5, 0.1, 0.0, 0.0, 3.3], "DD-r²SCAN": [-0.5, -0.5, -1.5, 0.0, 0.0, 4.5], "r²SCAN": [1.4, 1.4, 1.6, 0.0, 0.0, 3.5]}, "relaxation_volume_Å3": {"HSE06": 1.0, "DD-r²SCAN": -0.5, "r²SCAN": 1.2}, "slopes_of_the_formation_energy": {"meV_per_%_of_biaxial_strain": {"(0 0 1)": {"HSE06": -29, "DD-r²SCAN": 0, "r²SCAN": -17}}, "meV_per_%_of_strain_under_uniaxial_stress": {"[1 0 0]": {"HSE06": -6, "DD-r²SCAN": 0, "r²SCAN": -3}}}}], "levels": [{"transition": "(+2/+1)", "above_the_valence_band_eV": {"HSE06": 2.42, "DD-r²SCAN": 2.99, "r²SCAN": 1.42}, "growth_of_its_distance_from_the_valence_band_meV_per_GPa": {"HSE06": 2, "DD-r²SCAN": -2, "r²SCAN": 4}, "growth_of_its_distance_from_the_conduction_band_meV_per_GPa": {"HSE06": 53, "DD-r²SCAN": 56, "r²SCAN": 50}}, {"transition": "(+1/0)", "above_the_valence_band_eV": {"HSE06": 2.47, "DD-r²SCAN": 3.1, "r²SCAN": 1.53}, "growth_of_its_distance_from_the_valence_band_meV_per_GPa": {"HSE06": -5, "DD-r²SCAN": -8, "r²SCAN": -4}, "growth_of_its_distance_from_the_conduction_band_meV_per_GPa": {"HSE06": 60, "DD-r²SCAN": 62, "r²SCAN": 57}}], "agreement_of_the_methods": "Each of the defect's volumes and slopes has 3 methods. Of the 11 that aren't close to zero, they differ on the sign of 1 (the volume of the charge 0), and their range is a median 28% of the largest size. They agree on the order of the charges' volumes.", "series_in_HSE06": {"hydrostatic_pressure": {"volume_change_%": [-1.5, 0.0, 1.5], "pressure_GPa": [3.22, 0.0, -2.96], "band_gap_eV": [3.117, 2.944, 2.778], "charge_+2": {"change_in_formation_energy_meV": [22, 0, -35], "the_same_at_the_conduction_band_meV": [367, 0, -367], "mean_distance_from_an_empty_site_of_O_to_its_neighbours_Å": [2.291, 2.31, 2.329]}, "charge_+1": {"change_in_formation_energy_meV": [25, 0, -42], "the_same_at_the_conduction_band_meV": [198, 0, -209], "mean_distance_from_an_empty_site_of_O_to_its_neighbours_Å": [2.145, 2.174, 2.204]}, "charge_0": {"change_in_formation_energy_meV": [4, 0, -34], "mean_distance_from_an_empty_site_of_O_to_its_neighbours_Å": [1.975, 2.012, 2.052]}, "(+2/+1)_above_the_valence_band_eV": [2.427, 2.423, 2.415], "(+1/0)_above_the_valence_band_eV": [2.446, 2.467, 2.476]}, "biaxial_strain_on_(0 0 1)": {"strain_%": [-2.0, -1.0, 0.0, 1.0, 2.0], "stress_GPa": [-6.99, -3.38, 0.0, 3.14, 6.02], "volume_change_per_unit_strain": 1.32, "band_gap_eV": [3.184, 3.058, 2.944, 2.844, 2.76], "rise_of_the_valence_top_beyond_its_mean_slope_meV": [-8, -2, 0, -2, -9], "charge_+2": {"change_in_formation_energy_meV": [-101, -37, 0, 12, -4], "the_same_at_the_conduction_band_meV": [379, 190, 0, -189, -373], "mean_distance_from_an_empty_site_of_O_to_its_neighbours_Å": [2.28, 2.295, 2.31, 2.325, 2.339]}, "charge_+1": {"change_in_formation_energy_meV": [-37, -1, 0, -30, -87], "the_same_at_the_conduction_band_meV": [203, 113, 0, -130, -271], "mean_distance_from_an_empty_site_of_O_to_its_neighbours_Å": [2.129, 2.152, 2.174, 2.197, 2.219]}, "charge_0": {"change_in_formation_energy_meV": [-55, -2, 0, -59, -165], "mean_distance_from_an_empty_site_of_O_to_its_neighbours_Å": [1.955, 1.978, 2.012, 2.05, 2.084]}, "(+2/+1)_above_the_valence_band_eV": [2.487, 2.46, 2.423, 2.381, 2.34], "(+1/0)_above_the_valence_band_eV": [2.449, 2.466, 2.467, 2.438, 2.389], "notes": ["At -2%, the two levels of the charge +1 are in reverse order, so it isn't stable at any Fermi level there."]}, "uniaxial_stress_along_[1 0 0]": {"strain_%": [-1.0, 0.0, 1.0], "stress_GPa": [-1.34, 0.0, 1.36], "volume_change_per_unit_strain": 0.27, "band_gap_eV": [2.968, 2.944, 2.923], "charge_+2": {"change_in_formation_energy_meV": [-14, 0, -1], "the_same_at_the_conduction_band_meV": [34, 0, -43], "mean_distance_from_an_empty_site_of_O_to_its_neighbours_Å": [2.308, 2.31, 2.313]}, "charge_+1": {"change_in_formation_energy_meV": [-1, 0, -8], "the_same_at_the_conduction_band_meV": [23, 0, -29], "mean_distance_from_an_empty_site_of_O_to_its_neighbours_Å": [2.17, 2.174, 2.18]}, "charge_0": {"change_in_formation_energy_meV": [4, 0, -9], "mean_distance_from_an_empty_site_of_O_to_its_neighbours_Å": [2.005, 2.012, 2.02]}, "(+2/+1)_above_the_valence_band_eV": [2.436, 2.423, 2.416], "(+1/0)_above_the_valence_band_eV": [2.472, 2.467, 2.466]}}, "run_times": ["HSE06 relaxation and search for lower states of the perfect supercell, in the DFT code (120 atoms): 27 s on one H200.", "HSE06 relaxation and search for lower states, in the DFT code, 3 runs (119 atoms): 25 to 30 s each on one H200.", "HSE06 relaxations and searches for lower states under strain of the perfect supercell, in the DFT code, 2 runs (120 atoms): 42 to 43 s each on one H200.", "HSE06 relaxations and searches for lower states under strain of the perfect supercell, in the DFT code (120 atoms): 67 s on one H100.", "HSE06 relaxations and searches for lower states under strain, in the DFT code, 2 runs (119 atoms): 131 to 135 s each on one H200.", "HSE06 relaxations and searches for lower states under strain, in the DFT code (119 atoms): 164 s on one H100.", "DD-r²SCAN relaxation and search for lower states of the perfect supercell, in the DFT code (120 atoms): 31 s on one H200.", "DD-r²SCAN relaxation and search for lower states, in the DFT code, 2 runs (119 atoms): 31 to 35 s each on one H200.", "DD-r²SCAN relaxation and search for lower states, in the DFT code (119 atoms): 47 s on one H100.", "r²SCAN relaxation and search for lower states of the perfect supercell, in the DFT code (120 atoms): 69 s on 8 vCPUs (AMD EPYC).", "r²SCAN relaxation and search for lower states, in the DFT code, 3 runs (119 atoms): 100 to 217 s each on 8 vCPUs (AMD EPYC)."]}